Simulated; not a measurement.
{"formula": "SrIrSiN", "space_group": "P4/nmm", "property": "Bader charges", "method": {"name": "r²SCAN, with Bader's analysis of the density", "program": "our DFT code", "known_error": "In our tests on over 100 crystals, our DFT code's and VASP's mean charges of an element differed by 0.01 e in the median, and by about 0.3 e at most, in perchlorates, where our DFT code's match a calculation with all the electrons."}, "notes": ["A Bader charge is not an oxidation state: in a salt it's usually smaller, and in an alloy it also counts how the atoms share the space.", "Our own script averages the atoms' charges, and gives any maximum of the density on a bond between two like atoms of a non-metal or metalloid to those atoms.", "Electrons between the atoms, as in an electride, count as an atom's unless the density has a maximum there.", "The values leave out spin–orbit coupling."], "structure": {"origin_choice": 2, "cell": {"a": 3.999, "c": 8.479}, "sites": [["Sr", "2c", 0.25, 0.25, 0.3511], ["Ir", "2a", 0.75, 0.25, 0], ["Si", "2c", 0.25, 0.25, 0.8494], ["N", "2c", 0.25, 0.25, 0.6509]], "relaxed_in": "r²SCAN", "starting_structure": "a guess, made by putting other elements into another crystal's structure, and relaxing or resizing it with learned potentials"}, "values": {"mean_charges_e": {"Sr": 1.52, "Ir": -1.6, "Si": 2.19, "N": -2.11}, "mean_basin_volumes_Å3": {"Sr": 17.8, "Ir": 23.2, "Si": 6.5, "N": 20.2}}, "ground_state": {"method": "r²SCAN", "program": "our DFT code", "energy_above_hull_meV_per_atom": 0, "magnetic_order": "none"}, "run_times": {"this_property": ["Our DFT code, r²SCAN single point with Bader charges (8 atoms, 648 k-points): 30 s on 4 vCPUs (AMD EPYC)."]}}